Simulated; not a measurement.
{"property": "local vibrational modes of a defect", "host": "α-quartz SiO₂", "formula": "SiO2", "defect": "F on a site of O paired with Zr on a site of Si", "symbol": "F_O–Zr_Si", "charge": "+1", "space_group_of_the_host": "P3_221", "series": ["Local modes of F on a site of O paired with another defect, in α-quartz SiO₂", "Local modes of F_O–Zr_Si in α-quartz SiO₂, by charge", "Local modes of F_O–Zr_Si(+1) across hosts"], "method": "Every value is calculated by DFT, and not measured, in the plane-wave PAW program VASP 6.6.1, and is in the meta-GGA r²SCAN unless it's under another method's name. The cell has 72 sites, on the lattice of r²SCAN in our DFT code, with one mean-value k-point, a cutoff of 500 eV and the PAW files F_GW_new, O_GW_new, Si and Zr_sv_GW. Its charge has a uniform background, and its forces no correction for that. Each run began with a rough one in PBEsol, from neutral atoms, whose mismatch in charge can set off a BRMIX warning there. The form and spin that it starts from were the lowest at this charge in HSE06, in a search of many sites, shapes and spins in our DFT code, on an earlier build, in which this charge is stable for some Fermi levels. That leaves out states whose carrier spreads into the host's bands. Such a search misses a lower form in about 4% of cases. r²SCAN relaxed that start, and moved the light atom (F#1) by ±0.02 Å along three axes. The other force constants began as the perfect supercell's in r²SCAN, with guessed springs for new bonds. Those that a local mode needs were then calculated, by further moves along it, until at least 95% of it lay along calculated moves. That analysis is by our own code. To compare methods, the screened hybrid HSE06 and the GGAs PBEsol and RPBE were each set to relax the defect in that cell, and to move it there along the highest of those modes, up to three (only the highest of a degenerate set), allowing for a small change in their shape. All keep that one lattice. Each method's own would change its values. There is no dispersion term, spin–orbit coupling, temperature or zero-point expansion of the lattice.", "lab_check": "For modes of heavier atoms, r²SCAN passed a check against 45 measured lines in semiconductors, with none in an oxide. It found no mode for one. Its harmonic values of the rest were 2.0% off on average and 9% at worst, and its changes between defects in one host were 8% off, with the right sign in 269 of the 270 that were over 3%. HSE06 was about 2% off, and PBEsol and RPBE 3 to 4% too low. Over both H and heavier atoms, 45 isotope shifts were 4.6% off. Most of the measured lines were read in abstracts, reviews and tables, and no mode in a gap of the host's bands was among them.", "known_error": "In 95 defects in oxides, nitrides and other crystals with wide gaps, a cell of about twice this size changed local modes by 0.5% on average and 2.6% at most, but for one that relaxed otherwise. A 2×2×2 k-mesh changed those of about 120 defects by 0.2% on average and 3% at most. Harder PAW files at 950 eV changed 115 defects' modes by 0.5% on average and 7% at most. Moving every atom changed three defects' by at most 0.2%. A mode near a band's edge can count as local in one cell and not in another, and one can be missed if it's weakly localised, above all in a gap, or if it lies mostly on a displaced neighbour. Under 1,000 cm⁻¹ HSE06's values, which come from its forces, are now and then rough. ", "definitions": "A local mode here lies outside the perfect crystal's phonon bands (over 1% above their top, or in a gap and 2.5% clear of them), and has at least 30% of its kinetic energy on the light atoms and their neighbours. The defect's other atoms may have modes of their own, which are given apart, and only where they were calculated and lie over 2% above the bands. The point group is that of the atoms within about 3 Å of the defect, to 0.05 Å. Modes that it makes degenerate are given as one, at their mean, since the cell's shape and its k-points can split them, and can lower the point group too. Wavenumbers are harmonic unless they're called anharmonic, and are for each element's commonest isotope. Whether a mode shows in infrared absorption or Raman scattering isn't calculated. A light atom's force constants and own wavenumbers are with every other atom held, along its three principal axes, and aren't lines of a spectrum. Its quartiles are those of the wavenumbers among which its kinetic energy along that axis is shared once all atoms move. Inside the host's bands these are rough, since they rest mostly on the perfect crystal's force constants, and are no sharp lines. A small v is a vacancy.", "structure_in_r²SCAN": {"shape": "One F lies on a 2-fold site of O, with 1 Si at 1.58 Å. One Zr lies between the sites, with 5 O at 1.90 to 2.44 Å. A 4-fold site of Si is empty, 1.78 Å from the F and 1.47 Å from the Zr. Those two atoms are 3.21 Å apart.", "point_group": "C1", "atoms_Å": {"F#1": "0.000 0.000 0.000", "Si#2": "-1.450 -0.342 -0.528", "Zr#3": "1.828 -1.569 2.125", "Si#4": "-0.754 -2.838 3.175", "O#5": "0.068 -2.321 1.878"}, "largest_force_left_eV/Å": 0.006}, "electrons_in_r²SCAN": {"net_spin_μB": 0, "least_gap_within_one_spin_at_the_k_point_eV": 5.98, "energies_of_other_net_spins_above_it_unrelaxed_eV": {"2 μB": 6.18}}, "top_of_the_host's_phonon_bands_in_r²SCAN": "1226 cm⁻¹, from the force constants of a perfect cell of 144 sites. Those lack the long-range field of the longest longitudinal optical waves, which may lie higher, or in a gap. Without that field a gap among the optical bands can also close, and a mode in it then isn't listed.", "local_modes": [{"r²SCAN_wavenumber_cm⁻¹": 933, "degeneracy": 1, "lies": "in the gap between the host's phonon bands, from 861 to 1062 cm⁻¹", "motion": "It mainly stretches Si#2–F#1.", "shares_of_its_kinetic_energy": {"F#1": 0.32, "Si#2": 0.31, "O#5": 0.13, "Si#4": 0.07}, "moves_for_a_longest_of_1": {"F#1": "0.92 0.21 0.34", "Si#2": "-0.75 -0.17 -0.27", "Si#4": "-0.18 -0.14 0.30", "O#5": "0.43 0.26 -0.47"}, "changes_of_bonds_with_those_moves": {"F#1–Si#2": 1.81}, "direction_of_F#1's_move": "70° from the c axis", "isotopes_in_r²SCAN": [{"change": "³⁰Si in place of ²⁸Si at Si#2", "no_value": "It then mixes with other modes, or no longer counts as local."}], "by_method_cm⁻¹": {"r²SCAN": 933, "HSE06": 946, "PBEsol": 916, "RPBE": 902}, "methods'_range_as_%_of_their_mean": 4.7}], "light_atoms_in_r²SCAN": [{"atom": "F#1", "neighbours_Å": {"Si#2": 1.581}, "principal_axes": [{"axis": "-0.92 -0.22 -0.34", "force_constant_eV/Å²": 35.3, "own_wavenumber_cm⁻¹": 711, "quartiles_cm⁻¹": [320, 720, 930]}, {"axis": "-0.10 -0.69 0.72", "force_constant_eV/Å²": 3.65, "own_wavenumber_cm⁻¹": 228, "quartiles_cm⁻¹": [160, 190, 260]}, {"axis": "-0.39 0.69 0.61", "force_constant_eV/Å²": 3.34, "own_wavenumber_cm⁻¹": 219, "quartiles_cm⁻¹": [110, 160, 260]}]}], "bonds_by_method_Å": {"F#1–Si#2": {"r²SCAN": 1.581, "HSE06": 1.577, "PBEsol": 1.589, "RPBE": 1.597}}, "host_crystal": {"primitive_cell_Å": ["4.9192 0.0000 0.0000", "-2.4596 4.2602 0.0000", "0.0000 0.0000 5.4160"], "supercell_matrices": {"72 sites": [[-1, -2, -1], [1, 2, -1], [2, 0, -1]]}}, "run_times": ["r²SCAN relaxation, force constants and local modes, in VASP, in the small cell (72 atoms): 2,686 s on 16 vCPUs (AMD EPYC).", "HSE06 relaxation and displacements, in VASP, in the small cell (72 atoms): 5,622 s on 16 vCPUs (AMD EPYC).", "PBEsol relaxation and displacements, in VASP, in the small cell (72 atoms): 439 s on 16 vCPUs (Intel Xeon).", "RPBE relaxation and displacements, in VASP, in the small cell (72 atoms): 357 s on 16 vCPUs (AMD EPYC).", "r²SCAN single point at another spin, in VASP, in the small cell (72 atoms): 239 s on 16 vCPUs (AMD EPYC)."]}